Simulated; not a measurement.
{"reaction": "WCl5 + Si(OH)(OSiH3)3 → W(OH)Cl4 + SiCl(OSiH3)3", "site": "Si(OH)(OSiH3)3 stands for a lone silanol. The surface is silica.", "what": "Exchange. It breaks W–Cl and Si–O, and makes W–O and Si–Cl.", "about": "In area-selective deposition, unwanted growth often starts at a few sites or flaws of the surface that should stay bare. This is one first reaction at such a site, of a precursor, a fragment of one, an inhibitor, a co-reactant or a by-product. The second reactant is a small molecule that stands for one site of a surface, and its other groups only cap the bonds that would go on into the solid. It's free in the gas, so it lacks the solid's stiffness, crowding and neighbouring sites, and a cap that bends round and binds can set a value or a trend. Each molecule is taken as a monomer, though some dimerise, as many of Al's do. The entropies and rates are those of two free molecules, so they don't give a chance of sticking to a surface. The reaction was listed by rule, so the same pair may react faster in another way, and its molecules may never have been made. A complex may be held by a cap, and needn't be the lowest. Formulas show which atoms were joined at the start, and no multiple bonds.", "method": {"program": "PySCF 2.15.1, in Gaussian basis sets with density fitting. Elements beyond Kr have scalar-relativistic core potentials, and lighter ones no relativity.", "search": "The learned potential OrbMol-v2 searched each molecule's shapes, conformers and spins. It sought the path from random guesses with the bonds half made, and by drawing the free molecules together, and followed each saddle down on both sides. Isomers of one complex are taken to interconvert freely.", "structures": "The lowest few forms of each molecule and the lowest path's saddles were relaxed in ωB97X-D3(BJ), in def2-TZVP with def2-SVP on C and H. So were that path's intermediates, and the reactants' complex and the deepest one where the potential binds them by over 34 kJ/mol, in one whole spin. That functional also gave the harmonic vibrations (by finite differences), the dipoles, the Mayer bond orders and the Hirshfeld charges, whose free atoms are spherical, spin-restricted Hartree–Fock ones.", "energies": "Single points on those structures in def2-TZVPD, with no counterpoise correction. ωB97M-V is the main method, and each molecule has the spin that is lowest in it. Open shells are unrestricted, and so is a singlet saddle, pair's complex or molecule with a partly filled d shell, where ωB97X-D3(BJ) finds that lower. Those states were tested for stability only in that functional, from which the others start. The d⁰ molecules of Cr, Ru and Os were tested too, unless a doubt says otherwise, but are taken as open shells only where all four functionals prefer that by 8 kJ/mol or more, since exact exchange favours it. Other singlet molecules are restricted and untested. r²SCAN has no exact exchange, and usually puts barriers too low. Spin–orbit coupling is left out, but for the levels of free O, OH and halogen atoms, which are from separate first-order PBE0 runs in our DFT code.", "CCSD(T)": "On restricted Hartree–Fock orbitals with a frozen core, in def2-TZVPP, plus MP2's change on going to def2-QZVPP. It isn't extrapolated to a complete basis. Transition metals' outer s and p shells, and the d shells of Ga to Br and In to I, are correlated in these valence bases with no counterpoise correction, which overbinds their saddles and complexes (by up to 26 kJ/mol, or 39%, in a few tests in MP2).", "thermal_terms": "Ideal gases at 1 bar, of rigid rotors with unscaled harmonic vibrations, each in one conformer. The entropy of modes under about 100 cm⁻¹ is damped by Grimme's formula. All the methods share these terms.", "rates": "Transition-state theory from the free reactants over each saddle, with Eckart's tunnelling. That is in series with their meeting, as hard spheres 5 Å across, and with the products' parting, by detailed balance with such a meeting (or for a single product, with its falling apart at kT/h). They're forward rates, in the limit of high pressure, with any complex in a steady state. An error of 10 kJ/mol changes one eightfold at 300 °C. The shared entropies' error can be tenfold too, and isn't in the spread."}, "known_errors": ["Against measurements on small molecules, ωB97M-V missed three of our five marks. Its reaction enthalpies are off by 7 kJ/mol on average (8%) in 27 cases with no transition metal, which passed, and by 20 (24%) in 14 with one, which missed. Its 16 rates of abstraction are off threefold on average, which passed. Its 12 other rates are off twentyfold, and their changes between like cases by 106%, which missed. The worst are its only two of transition metals: Ti(NMe2)4 with NH3 is ten million times too slow, for no known reason, and Fe(CO)4 with H2, which changes spin, 20,000 times too fast. Its 20 activation energies are off by 7 kJ/mol (42%), which missed. In that order CCSD(T), which lacks that Ti case, is off by 6%, 16%, elevenfold, eightfold and 21%. Four more cases have no calculated rate. Nearly all the rates are of silanes and germanes, and none is of Mo, W, Ru, Rh or Ir, nor of an exchange between centres, a silylation, an addition to an oxo or a transfer of O.", "In 47 random cases with a rate, most of them small, a separate search from other random starts gave one over ten times higher in 1 (2%), by 300,000 times, and over ten times lower in 2.", "DFT refines only the potential's lowest saddle for a stage, unless that fails. ", "No site's model was checked against a measurement on a surface. So a small difference between two sites may be chance."], "molecules": {"WCl5": {"spin": "doublet", "reacting_bonds": ["W–Cl 2.30 Å, order 1.10"], "charges_e": ["W +0.51"], "dipole_D": 0.77, "symmetry_number": 6}, "Si(OH)(OSiH3)3": {"spin": "singlet", "reacting_bonds": ["Si–O 1.63 Å, order 1.34"], "charges_e": ["Si +0.61"], "dipole_D": 0.85, "symmetry_number": 1}, "W(OH)Cl4": {"spin": "doublet", "reacting_bonds": ["W–O 1.84 Å, order 1.25"], "charges_e": ["W +0.59"], "dipole_D": 1.82, "symmetry_number": 1}, "SiCl(OSiH3)3": {"spin": "singlet", "reacting_bonds": ["Si–Cl 2.06 Å, order 1.12"], "charges_e": ["Si +0.57"], "dipole_D": 0.12, "symmetry_number": 3}}, "reaction_enthalpy_at_298_K_kJ_mol": {"ωB97M-V": -5.5, "PW6B95-D3(BJ)": 3.4, "PBE0-D3(BJ)": -0.3, "r²SCAN-D4": -0.5, "CCSD(T)": 1.8, "range": "8.9 kJ/mol, of values near zero", "signs": "differ"}, "of_which_zero_point_kJ_mol": -1.2, "reaction_entropy_at_298_K_J_mol_K": 7.3, "ωB97M-V_reaction_free_energy_at_1_bar_kJ_mol": {"100 °C": -8.2, "200 °C": -9.0, "300 °C": -9.8, "400 °C": -10.6}, "paths": [{"whole_spin": "doublet", "tries": 224, "path": "The lowest found. A lower one may exist.", "stages": [{"saddle_between": "the reactants' complex and the products' complex, by descents in DFT", "imaginary_mode_cm-1": "67i", "enthalpy_over_the_free_reactants_at_298_K_kJ_mol": {"ωB97M-V": 18.3, "PW6B95-D3(BJ)": 17.9, "PBE0-D3(BJ)": 21.2, "r²SCAN-D4": 25.8, "range": "7.9 kJ/mol, 38% of their mean size", "signs": "agree"}, "of_which_zero_point_kJ_mol": 7.1, "entropy_at_298_K_J_mol_K": -234.8, "parting": ["W–Cl 2.45 Å, order 0.62", "Si–O 1.85 Å, order 0.78"], "forming": ["W–O 2.05 Å, order 0.59", "Si–Cl 2.34 Å, order 0.60"], "charge_on_the_first_reactants_atoms_e": 0.03, "spin_on_them": 0.99, "structure_Å": "W 0.00 0.00 0.00; Cl 1.60 0.07 1.67; Cl 1.44 -0.68 -1.55; Cl -0.43 -2.34 0.57; Cl -0.04 2.26 -0.01; Cl -1.80 -0.05 -1.43; O -1.34 -0.07 1.54; H -1.16 0.48 2.32; Si -2.06 -1.67 2.12; O -3.44 -1.52 1.29; Si -4.52 -0.41 0.73; H -3.95 0.96 0.80; H -5.73 -0.48 1.58; H -4.87 -0.76 -0.67; O -2.08 -3.26 2.57; Si -2.94 -4.55 2.01; H -4.38 -4.38 2.33; H -2.77 -4.69 0.55; H -2.42 -5.76 2.69; O -1.96 -1.02 3.63; Si -2.13 -1.81 5.08; H -2.14 -0.75 6.12; H -3.41 -2.55 5.13; H -1.00 -2.73 5.32"}], "lowest_complexes_found": [{"what": "the reactants' complex", "enthalpy_over_the_free_reactants_at_298_K_kJ_mol": {"ωB97M-V": -87.7, "PW6B95-D3(BJ)": -92.3, "PBE0-D3(BJ)": -83.8, "r²SCAN-D4": -79.0, "range": "13.3 kJ/mol, 16% of their mean size", "signs": "agree"}, "entropy_at_298_K_J_mol_K": -197.0, "parting": ["W–Cl 2.34 Å, order 0.95", "Si–O 1.69 Å, order 0.95"], "forming": ["W–O 2.18 Å, order 0.39", "Si–Cl 3.41 Å, order 0.04"], "charge_on_the_first_reactants_atoms_e": -0.1, "spin_on_them": 0.98}]}], "rates": {"°C": [100, 200, 300, 400], "log10_rate_constant_cm3_per_molecule_and_s": {"ωB97M-V": [-21.2, -20.4, -19.8, -19.4], "PW6B95-D3(BJ)": [-21.1, -20.3, -19.8, -19.3], "PBE0-D3(BJ)": [-21.6, -20.7, -20.1, -19.6], "r²SCAN-D4": [-22.2, -21.2, -20.5, -20.0], "range": [1.1, 0.9, 0.7, 0.7]}, "ωB97M-V_log10_chance_per_collision": [-11.5, -10.7, -10.2, -9.8], "ωB97M-V_limited_at_300_°C_by": "a saddle", "ωB97M-V_tunnelling_factor_at_the_highest_saddle": [1.0, 1.0, 1.0, 1.0]}, "doubts": ["An open 5d shell has strong spin–orbit coupling, which is left out, and can move these energies by tens of kJ/mol."], "run_times": ["search over shapes, conformers and spins, with the learned potential OrbMol-v2, 4 runs (6 to 18 atoms): 25 to 70 s each on 4 vCPUs (AMD EPYC, Intel Xeon).", "ωB97X-D3(BJ) relaxations and vibrations, and single points in four functionals, in PySCF, 4 runs (6 to 18 atoms): 841 to 1,979 s each on 16 vCPUs (AMD EPYC).", "search for a reaction's path, with the learned potential OrbMol-v2, 2 runs (24 atoms): 998 to 2,586 s each on 16 vCPUs (AMD EPYC, Intel Xeon).", "ωB97X-D3(BJ) saddle search and vibrations, and single points in four functionals, in PySCF (24 atoms): 29,487 s on 32 vCPUs (AMD EPYC).", "ωB97X-D3(BJ) relaxation of a complex, its vibrations, and single points in four functionals, in PySCF (24 atoms): 12,588 s on 32 vCPUs (AMD EPYC).", "CCSD(T) in a triple-zeta basis, and MP2 in that and a quadruple-zeta one, in PySCF, 2 runs (6 to 7 atoms): 3,582 to 5,439 s each on 16 vCPUs (AMD EPYC).", "CCSD(T) in a triple-zeta basis, and MP2 in that and a quadruple-zeta one, in PySCF, 2 runs (17 to 18 atoms): 2,468 to 2,773 s each on 32 vCPUs (AMD EPYC, Intel Xeon)."]}